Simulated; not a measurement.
{"series": "Wet etching by water, helped by H₂SO₄, with 3 further water molecules: Si(OSiH₃)–OSiH₃, with OH or F on the centre", "what_changes": "the number of F groups on the centre", "about": "These values are gathered from the members' own records, and the series may have further members that aren't given here. A pair of members is compared in the methods that have both. The methods disagree on it if two put it in opposite orders, each by more than any stated margin, and it's otherwise too close to tell if one is within that margin. Signs are counted likewise. A percentage is null where the mean size is within the margin. Agreement between methods doesn't show that they're right.", "quantities": [{"quantity": "the free-energy barrier at 25 °C, in kJ/mol, as the largest rise from the separate reactants, their complex or an intermediate", "methods_and_checks": ["Each cluster is a free molecule, whose name gives the bond that breaks after a dash, or as atoms 1 and 2 of its SMILES, and one step's rate isn't a film's etch rate. The functionals' values are def2-TZVPD single points by PySCF 2.15.1, in SMD water unless another continuum is named, on B3LYP-D4's structures, which a learned potential proposed, and with B3LYP-D4's vibrations. Any CCSD(T) is Psi4 1.11's DLPNO, with MP2's correction to the basis limit and ωB97M-V's solvation. The separate reactants are the cluster alone, and the etchant with its waters, each at 1 mol/L but for water, which is pure. Every method's barrier is along the path whose top is the lowest found by ωB97M-V, though it may start from a minimum beside that path, and every method's highest free energy is on that same path, which needn't be the lowest by the other methods. These calculations missed their check against measurements. ωB97M-V's barriers are 13 kJ/mol (17%) off on average for molecules in water, and order 49 of 53 clearly different pairs rightly, but its differences are about as far off as the measured ones are large. Against films' etch rates it's 27 kJ/mol (30%) off for Si, Ge and their compounds, and 44 (54%) too low for metals' oxides. It orders only 24 of 35 clear pairs of films rightly, and wrongly makes nitride faster than silica in dilute HF, and Ge slower than Si in H₂O₂.", "Water's own path also runs in such a bath, so a barrier above water's doesn't mean that this etchant slows the step.", "The etchant's parts start together, and the cost of bringing them together from a dilute bath is left out."], "members": [{"member": "Si(OSiH₃)(OH)₂–OSiH₃", "note": "Associative. Its zero leaves out the coming together of HSO₄⁻ and H₃O⁺ from a dilute bath, whose free energy is +13 kJ/mol by ωB97M-V at 1 mol/L, from three waters round each.", "ωB97M-V": 72.8, "PBE0-D3(BJ)": 73.8, "r²SCAN-D4": 70.3, "LC-ωPBE-D3(BJ)": 72.4, "ωB97M-V in C-PCM": 72.2}, {"member": "Si(OSiH₃)F₂–OSiH₃", "note": "Associative. Its zero leaves out the coming together of HSO₄⁻ and H₃O⁺ from a dilute bath, whose free energy is +13 kJ/mol by ωB97M-V at 1 mol/L, from three waters round each.", "ωB97M-V": 58.9, "PBE0-D3(BJ)": 64.4, "r²SCAN-D4": 58.6, "LC-ωPBE-D3(BJ)": 63.0, "ωB97M-V in C-PCM": 60.8}], "agreement": {"margin": 4.0, "all methods": {"on_each_member's_sign": {"agree": 2, "disagree": 0}, "on_each_pair's_order": {"agree": 1, "disagree": 0}}, "PBE0-D3(BJ) against ωB97M-V": {"on_each_member's_sign": {"agree": 2, "disagree": 0}, "on_each_pair's_order": {"agree": 1, "disagree": 0}, "mean_difference": 3.25, "mean_absolute_difference_as_percent_of_the_mean_size": 4.9, "mean_absolute_difference_in_changes_between_members_as_percent_of_their_mean_size": 32.4}, "r²SCAN-D4 against ωB97M-V": {"on_each_member's_sign": {"agree": 2, "disagree": 0}, "on_each_pair's_order": {"agree": 1, "disagree": 0}, "mean_difference": -1.4, "mean_absolute_difference_as_percent_of_the_mean_size": 2.1, "mean_absolute_difference_in_changes_between_members_as_percent_of_their_mean_size": 15.8}, "LC-ωPBE-D3(BJ) against ωB97M-V": {"on_each_member's_sign": {"agree": 2, "disagree": 0}, "on_each_pair's_order": {"agree": 1, "disagree": 0}, "mean_difference": 1.85, "mean_absolute_difference_as_percent_of_the_mean_size": 3.4, "mean_absolute_difference_in_changes_between_members_as_percent_of_their_mean_size": 32.4}, "ωB97M-V in C-PCM against ωB97M-V": {"on_each_member's_sign": {"agree": 2, "disagree": 0}, "on_each_pair's_order": {"agree": 1, "disagree": 0}, "mean_difference": 0.65, "mean_absolute_difference_as_percent_of_the_mean_size": 1.9, "mean_absolute_difference_in_changes_between_members_as_percent_of_their_mean_size": 18.0}}}, {"quantity": "the path's highest free energy above the separate reactants at 25 °C, in kJ/mol", "methods_and_checks": ["Each cluster is a free molecule, whose name gives the bond that breaks after a dash, or as atoms 1 and 2 of its SMILES, and one step's rate isn't a film's etch rate. The functionals' values are def2-TZVPD single points by PySCF 2.15.1, in SMD water unless another continuum is named, on B3LYP-D4's structures, which a learned potential proposed, and with B3LYP-D4's vibrations. Any CCSD(T) is Psi4 1.11's DLPNO, with MP2's correction to the basis limit and ωB97M-V's solvation. The separate reactants are the cluster alone, and the etchant with its waters, each at 1 mol/L but for water, which is pure. Every method's barrier is along the path whose top is the lowest found by ωB97M-V, though it may start from a minimum beside that path, and every method's highest free energy is on that same path, which needn't be the lowest by the other methods. These calculations missed their check against measurements. ωB97M-V's barriers are 13 kJ/mol (17%) off on average for molecules in water, and order 49 of 53 clearly different pairs rightly, but its differences are about as far off as the measured ones are large. Against films' etch rates it's 27 kJ/mol (30%) off for Si, Ge and their compounds, and 44 (54%) too low for metals' oxides. It orders only 24 of 35 clear pairs of films rightly, and wrongly makes nitride faster than silica in dilute HF, and Ge slower than Si in H₂O₂.", "Water's own path also runs in such a bath, so a barrier above water's doesn't mean that this etchant slows the step.", "The etchant's parts start together, and the cost of bringing them together from a dilute bath is left out."], "members": [{"member": "Si(OSiH₃)(OH)₂–OSiH₃", "ωB97M-V": 72.8, "PBE0-D3(BJ)": 73.8, "r²SCAN-D4": 70.3, "LC-ωPBE-D3(BJ)": 72.4, "ωB97M-V in C-PCM": 72.2}, {"member": "Si(OSiH₃)F₂–OSiH₃", "ωB97M-V": 58.9, "PBE0-D3(BJ)": 64.4, "r²SCAN-D4": 58.6, "LC-ωPBE-D3(BJ)": 63.0, "ωB97M-V in C-PCM": 60.8}], "agreement": {"margin": 4.0, "all methods": {"on_each_member's_sign": {"agree": 2, "disagree": 0}, "on_each_pair's_order": {"agree": 1, "disagree": 0}}, "PBE0-D3(BJ) against ωB97M-V": {"on_each_member's_sign": {"agree": 2, "disagree": 0}, "on_each_pair's_order": {"agree": 1, "disagree": 0}, "mean_difference": 3.25, "mean_absolute_difference_as_percent_of_the_mean_size": 4.9, "mean_absolute_difference_in_changes_between_members_as_percent_of_their_mean_size": 32.4}, "r²SCAN-D4 against ωB97M-V": {"on_each_member's_sign": {"agree": 2, "disagree": 0}, "on_each_pair's_order": {"agree": 1, "disagree": 0}, "mean_difference": -1.4, "mean_absolute_difference_as_percent_of_the_mean_size": 2.1, "mean_absolute_difference_in_changes_between_members_as_percent_of_their_mean_size": 15.8}, "LC-ωPBE-D3(BJ) against ωB97M-V": {"on_each_member's_sign": {"agree": 2, "disagree": 0}, "on_each_pair's_order": {"agree": 1, "disagree": 0}, "mean_difference": 1.85, "mean_absolute_difference_as_percent_of_the_mean_size": 3.4, "mean_absolute_difference_in_changes_between_members_as_percent_of_their_mean_size": 32.4}, "ωB97M-V in C-PCM against ωB97M-V": {"on_each_member's_sign": {"agree": 2, "disagree": 0}, "on_each_pair's_order": {"agree": 1, "disagree": 0}, "mean_difference": 0.65, "mean_absolute_difference_as_percent_of_the_mean_size": 1.9, "mean_absolute_difference_in_changes_between_members_as_percent_of_their_mean_size": 18.0}}}]}